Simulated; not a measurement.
{"series": "Co clusters on bare β-Mo₂N(001)", "what_changes": "the number of atoms", "about": "These values are gathered from the members' own records, and the series may have further members that aren't given here. A pair of members is compared in the methods that have both. The methods disagree on it if two put it in opposite orders, each by more than any stated margin, and it's otherwise too close to tell if one is within that margin. Signs are counted likewise. A percentage is null where the mean size is within the margin. Agreement between methods doesn't show that they're right.", "quantities": [{"quantity": "binding of the last atom, against a lone adatom, in eV", "methods_and_checks": ["Slab DFT in our DFT code, on the lowest flat and heaped clusters that a search with learned potentials and DFT found. Each semilocal method relaxed those, and any hybrid's or VASP's values are single points. A positive binding is a gain. One that breaks or much stretches a bond of the slab counts as reacted, and is used only where no other was found, or where most clusters react. A cluster is heaped if an atom sits on top of others, or stands over 1.2 Å above one and clearly further from the slab, so an upright one counts. Any other is called flat, and can be tilted, puckered or even three-dimensional. Either may be a saddle. This method missed our own marks against measurements. In r²SCAN+rVV10, dimers' binding on metals had a median error of 47% (0.09 eV; always guessing the measured median gives 34%), too strong in 6 of 14, with the right sign in 10 of 11 changes over 0.1 eV. Lone atoms' binding, nearly all on metals, had a median error of 26% (0.53 eV; always guessing the measured median gives 15%), too strong in 21 of 26, with the right sign in 48 of 62 changes over 0.1 eV. Whether the flat cluster of six is the lower gave the observed wetting in 50 of 59 pairs, and wrongly said 'wets' in 9 and 'does not wet' in 0, while guessing that metals alone are wetted gets 50. No nitride, silica or passivated face was among these. The search can miss a form's lowest cluster, and the slab, its mesh or a sheet's cell can be too small. A search of twice the effort from another seed, on 25 random pairs whose surface mostly stays intact, ended over 0.1 eV lower for 8 of 129 structures and as much higher for 1 (by at most 1.2 eV, or 11% of that one's binding against free atoms). It found 6 forms that the first hadn't, and missed 3. With a denser mesh (and a metal one layer thicker) or a wider sheet, the binding per atom of 12 clusters of four against free atoms moved by at most 0.09 eV (2%). Heaped less flat moved by at most 0.11 eV (10% of its mean size), but for one case whose new search missed the lowest heap, by 2.0 eV."], "members": [{"member": "2 atoms", "note": "A reacted structure lies 1.1 eV lower in PBEsol. Its own record lists doubts.", "PBEsol": 0.06, "r²SCAN+rVV10": -0.04, "RPBE": -0.02}, {"member": "3 atoms", "note": "A reacted structure lies 0.8 eV lower in PBEsol. Its own record lists doubts.", "PBEsol": 0.58, "r²SCAN+rVV10": 0.73, "RPBE": 0.6}, {"member": "4 atoms", "note": "A reacted structure lies 0.3 eV lower in PBEsol. Its own record lists doubts.", "PBEsol": 0.36, "r²SCAN+rVV10": 0.47, "RPBE": 0.59}, {"member": "5 atoms", "note": "A reacted structure lies 0.5 eV lower in PBEsol. Its own record lists doubts.", "PBEsol": -0.02, "r²SCAN+rVV10": 0.24, "RPBE": 0.31}, {"member": "6 atoms", "note": "Its flat form's atoms differ in height by 1.7 Å, so that form isn't a level layer. Its own record lists doubts.", "PBEsol": 0.48, "r²SCAN+rVV10": 0.34, "RPBE": 0.51}], "agreement": {"margin": 0.05, "r²SCAN+rVV10 against PBEsol": {"on_each_member's_sign": {"agree": 3, "disagree": 0, "too_close_to_tell": 2}, "on_each_pair's_order": {"agree": 8, "disagree": 2}, "mean_difference": 0.056, "mean_absolute_difference_as_percent_of_the_mean_size": 50.7, "mean_absolute_difference_in_changes_between_members_as_percent_of_their_mean_size": 64.8}, "RPBE against PBEsol": {"on_each_member's_sign": {"agree": 3, "disagree": 0, "too_close_to_tell": 2}, "on_each_pair's_order": {"agree": 7, "disagree": 2, "too_close_to_tell": 1}, "mean_difference": 0.106, "mean_absolute_difference_as_percent_of_the_mean_size": 46.0, "mean_absolute_difference_in_changes_between_members_as_percent_of_their_mean_size": 63.6}}}, {"quantity": "energy per atom over the bulk metal, in eV", "methods_and_checks": ["Slab DFT in our DFT code, on the lowest flat and heaped clusters that a search with learned potentials and DFT found. Each semilocal method relaxed those, and any hybrid's or VASP's values are single points. A positive binding is a gain. One that breaks or much stretches a bond of the slab counts as reacted, and is used only where no other was found, or where most clusters react. A cluster is heaped if an atom sits on top of others, or stands over 1.2 Å above one and clearly further from the slab, so an upright one counts. Any other is called flat, and can be tilted, puckered or even three-dimensional. Either may be a saddle. This method missed our own marks against measurements. In r²SCAN+rVV10, dimers' binding on metals had a median error of 47% (0.09 eV; always guessing the measured median gives 34%), too strong in 6 of 14, with the right sign in 10 of 11 changes over 0.1 eV. Lone atoms' binding, nearly all on metals, had a median error of 26% (0.53 eV; always guessing the measured median gives 15%), too strong in 21 of 26, with the right sign in 48 of 62 changes over 0.1 eV. Whether the flat cluster of six is the lower gave the observed wetting in 50 of 59 pairs, and wrongly said 'wets' in 9 and 'does not wet' in 0, while guessing that metals alone are wetted gets 50. No nitride, silica or passivated face was among these. The search can miss a form's lowest cluster, and the slab, its mesh or a sheet's cell can be too small. A search of twice the effort from another seed, on 25 random pairs whose surface mostly stays intact, ended over 0.1 eV lower for 8 of 129 structures and as much higher for 1 (by at most 1.2 eV, or 11% of that one's binding against free atoms). It found 6 forms that the first hadn't, and missed 3. With a denser mesh (and a metal one layer thicker) or a wider sheet, the binding per atom of 12 clusters of four against free atoms moved by at most 0.09 eV (2%). Heaped less flat moved by at most 0.11 eV (10% of its mean size), but for one case whose new search missed the lowest heap, by 2.0 eV."], "members": [{"member": "2 atoms", "note": "A reacted structure lies 1.1 eV lower in PBEsol. Its own record lists doubts.", "PBEsol": 1.08, "r²SCAN+rVV10": 1.15, "RPBE": 1.17}, {"member": "3 atoms", "note": "A reacted structure lies 0.8 eV lower in PBEsol. Its own record lists doubts.", "PBEsol": 0.89, "r²SCAN+rVV10": 0.9, "RPBE": 0.97}, {"member": "4 atoms", "note": "A reacted structure lies 0.3 eV lower in PBEsol. Its own record lists doubts.", "PBEsol": 0.85, "r²SCAN+rVV10": 0.84, "RPBE": 0.87}, {"member": "5 atoms", "note": "A reacted structure lies 0.5 eV lower in PBEsol. Its own record lists doubts.", "PBEsol": 0.91, "r²SCAN+rVV10": 0.85, "RPBE": 0.87}, {"member": "6 atoms", "note": "Its flat form's atoms differ in height by 1.7 Å, so that form isn't a level layer. Its own record lists doubts.", "PBEsol": 0.86, "r²SCAN+rVV10": 0.84, "RPBE": 0.84}], "agreement": {"margin": 0.04, "r²SCAN+rVV10 against PBEsol": {"on_each_member's_sign": {"agree": 5, "disagree": 0}, "on_each_pair's_order": {"agree": 4, "disagree": 0, "too_close_to_tell": 6}, "mean_difference": -0.002, "mean_absolute_difference_as_percent_of_the_mean_size": 3.7, "mean_absolute_difference_in_changes_between_members_as_percent_of_their_mean_size": 56.9}, "RPBE against PBEsol": {"on_each_member's_sign": {"agree": 5, "disagree": 0}, "on_each_pair's_order": {"agree": 4, "disagree": 0, "too_close_to_tell": 6}, "mean_difference": 0.026, "mean_absolute_difference_as_percent_of_the_mean_size": 5.4, "mean_absolute_difference_in_changes_between_members_as_percent_of_their_mean_size": 70.6}}}, {"quantity": "heaped less flat, for the whole cluster (positive if flat is lower), in eV", "methods_and_checks": ["Slab DFT in our DFT code, on the lowest flat and heaped clusters that a search with learned potentials and DFT found. Each semilocal method relaxed those, and any hybrid's or VASP's values are single points. A positive binding is a gain. One that breaks or much stretches a bond of the slab counts as reacted, and is used only where no other was found, or where most clusters react. A cluster is heaped if an atom sits on top of others, or stands over 1.2 Å above one and clearly further from the slab, so an upright one counts. Any other is called flat, and can be tilted, puckered or even three-dimensional. Either may be a saddle. This method missed our own marks against measurements. In r²SCAN+rVV10, dimers' binding on metals had a median error of 47% (0.09 eV; always guessing the measured median gives 34%), too strong in 6 of 14, with the right sign in 10 of 11 changes over 0.1 eV. Lone atoms' binding, nearly all on metals, had a median error of 26% (0.53 eV; always guessing the measured median gives 15%), too strong in 21 of 26, with the right sign in 48 of 62 changes over 0.1 eV. Whether the flat cluster of six is the lower gave the observed wetting in 50 of 59 pairs, and wrongly said 'wets' in 9 and 'does not wet' in 0, while guessing that metals alone are wetted gets 50. No nitride, silica or passivated face was among these. The search can miss a form's lowest cluster, and the slab, its mesh or a sheet's cell can be too small. A search of twice the effort from another seed, on 25 random pairs whose surface mostly stays intact, ended over 0.1 eV lower for 8 of 129 structures and as much higher for 1 (by at most 1.2 eV, or 11% of that one's binding against free atoms). It found 6 forms that the first hadn't, and missed 3. With a denser mesh (and a metal one layer thicker) or a wider sheet, the binding per atom of 12 clusters of four against free atoms moved by at most 0.09 eV (2%). Heaped less flat moved by at most 0.11 eV (10% of its mean size), but for one case whose new search missed the lowest heap, by 2.0 eV."], "members": [{"member": "4 atoms", "note": "A reacted structure lies 0.3 eV lower in PBEsol. Its own record lists doubts.", "PBEsol": 1.27, "r²SCAN+rVV10": 1.23, "RPBE": 0.83}, {"member": "5 atoms", "note": "A reacted structure lies 0.5 eV lower in PBEsol. Its own record lists doubts.", "PBEsol": 0.1, "r²SCAN+rVV10": 0.26, "RPBE": -0.21}, {"member": "6 atoms", "note": "Its flat form's atoms differ in height by 1.7 Å, so that form isn't a level layer. Its own record lists doubts.", "PBEsol": 0.61}], "agreement": {"margin": 0.05, "r²SCAN+rVV10 against PBEsol": {"on_each_member's_sign": {"agree": 2, "disagree": 0}, "on_each_pair's_order": {"agree": 1, "disagree": 0}, "mean_difference": 0.06, "mean_absolute_difference_as_percent_of_the_mean_size": 14.6, "mean_absolute_difference_in_changes_between_members_as_percent_of_their_mean_size": 17.1}, "RPBE against PBEsol": {"on_each_member's_sign": {"agree": 1, "disagree": 1}, "on_each_pair's_order": {"agree": 1, "disagree": 0}, "mean_difference": -0.375, "mean_absolute_difference_as_percent_of_the_mean_size": 54.7, "mean_absolute_difference_in_changes_between_members_as_percent_of_their_mean_size": 11.1}}}]}